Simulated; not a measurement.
{"formula": "GaTi5S8", "space_group": "Cm", "property": "magnetic ground state among collinear orders", "method": {"name": "r²SCAN", "program": "dft", "known_error": "On metals with no moment on V to Ni or in an f shell in our tests, it told rightly whether a magnet has a net moment or is an antiferromagnet in 4 of 7, gave moments to 7 of 18 that have no magnetic order, and made weak magnets' moments several times too large. Its competing phases and elements may have used any of our builds. Put on one zero, their energies agreed within 0.13 meV per atom in nine of ten, but about one magnetic run in fifty ended in another state."}, "notes": ["The moments are spins alone, and a site's is that within a sphere whose radius is about 0.4 of its atom's shortest bond.", "A label such as Ti1 counts that element's sites, in the structure's order.", "Without a U, r²SCAN can turn an insulating sulfide or selenide with moments into a metal, as r²SCAN did GaV₄S₈ in our tests, though most such metals had no gap in HSE06 either.", "r²SCAN can give a metal moments that are too large, or that the real one lacks, and can choose the wrong order."], "caution": "Some of these results are doubtful; see the notes after them.", "values": {"magnetic_order": "antiferromagnetic", "kind_of_order_is_decided_in_this_method": false, "net_moment_μB_per_formula_unit": 0.0, "site_moments_μB": {"Ti1": [0.27, -0.27], "Ti2": [0.58, -0.58], "Ti3": [0.09, -0.09], "Ti4": [0.56, -0.56], "Ti5": [0.09, -0.09]}, "list_of_orders": [{"order": "the ground state's order (spins opposed in all of the Ti1–Ti2 pairs at 3.06 Å, none of the Ti1–Ti1 pairs at 3.43 Å, all of the Ti1–Ti2 pairs at 4.59 Å and all of the Ti1–Ti4 pairs at 6.60 Å)", "energy_meV_per_magnetic_atom": -2.6}, {"order": "parallel spins (0.5 μB on only 2/3 of the Ti)", "energy_meV_per_magnetic_atom": 0}, {"order": "spins opposed in all of the Ti1–Ti2 pairs at 3.06 Å, none of the Ti1–Ti1 pairs at 3.43 Å, all of the Ti1–Ti2 pairs at 4.59 Å and none of the Ti1–Ti4 pairs at 6.60 Å", "energy_meV_per_magnetic_atom": 5.5}]}, "structure": {"cell": {"a": 17.797, "b": 3.429, "c": 8.909, "beta": 104.21}, "sites": [["Ga", "2a", 0, 0, 0], ["Ti", "2a", 0.1254, 0, 0.4227], ["Ti", "2a", 0.1656, 0, 0.7785], ["Ti", "2a", 0.4576, 0, 0.4308], ["Ti", "2a", 0.7534, 0, 0.0754], ["Ti", "2a", 0.7968, 0, 0.4374], ["S", "2a", 0.0353, 0, 0.5913], ["S", "2a", 0.2184, 0, 0.2601], ["S", "2a", 0.2961, 0, 0.9296], ["S", "2a", 0.37, 0, 0.5993], ["S", "2a", 0.5472, 0, 0.2567], ["S", "2a", 0.6207, 0, 0.9286], ["S", "2a", 0.701, 0, 0.5977], ["S", "2a", 0.8836, 0, 0.2642]], "relaxed_in": "r²SCAN", "starting_structure": "a guess, made by putting other elements into another crystal's structure, and relaxing or resizing it with learned potentials"}, "ground_state": {"method": "r²SCAN", "program": "dft", "energy_above_hull_meV_per_atom": 71}, "notes_on_the_results": {"notes": ["By their coarse meshes of k-points, the list's energies can be several meV off.", "The magnetic order is undecided, since the lowest states are too close to rank with confidence. One of them has a net moment of 1.6 μB per formula unit, and the values are for another. Spins are parallel out to 6.86 Å, and opposed in all of the Ti2–Ti4 pairs at 7.03 Å and in half at 8.39 Å. That leaves out the Ti atoms with smaller moments.", "This is the lowest state found from 12 collinear starts. The list's distances and energies, per magnetic atom, are from rougher runs with fewer k-points, on the structure relaxed from parallel spins. With the two compared states relaxed and with the full k-points, this state lies 2.6 meV per magnetic atom below parallel spins. The list leaves out further states, from +7.4 up. The atoms that count as magnetic here are 2/5 of the Ti."]}}